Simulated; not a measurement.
{"material": "P6₃/mmc BaAgP(0001) on C222₁ Y₃TaO₇(110)", "family": "junctions of semiconductors and insulators", "design": {"substrate": "Y3TaO7", "film": "BaAgP", "fit": 1}, "method": "One abrupt interface between two stoichiometric slabs in vacuum, at 0 K, with the film strained to the substrate. Indices are on the axes of each space group's standard setting. Each crystal was relaxed beforehand in r²SCAN+rVV10 in VASP. The learned potential PET-MAD ranked its faces and endings, and with D3 chose the arrangement, and but for magnetic metals and some other magnets set the film's thinning and inner displacements and each slab's far face, which DFT holds as they are. r²SCAN+rVV10 in our DFT code (PAW, 480 eV, dipole correction) relaxed up to 6 Å on each side of the interface, and the same atoms of each slab alone, for up to three pairs of endings. The values are those of the pair with the highest work of separation less the cost of its two cuts, which is the potential's less what the bare slabs gain in DFT. Band edges are those of the unstrained bulk crystals in HSE06, plus any spin–orbit shift from r²SCAN in VASP, lined up by the atoms' potentials in each slab's middle, and followed to the interface along any field there.", "check_against_measurements": {"summary": "The valence offsets were compared with published measurements on 103 pairs, whatever face was measured, and the conduction offsets on 40, many of them derived from measured gaps. They were 0.91 and 0.93 eV off (root mean square). Half of the valence offsets were within 0.38 eV, but 19 missed by over 1 eV, and the worst by 3.9 eV. Sorted afterwards, those with a face that is said to be made neutral by a partly filled plane, or with a warning of a field, did no better than predicting no change, and those with a gap of over 6 eV were about 1.2 eV off. The work and the dipole are unchecked. About a fifth of the library was added after this comparison: most of its magnets, ordered alloys and semimetals, every crystal of over 24 atoms, and those with Pr, Nd or a noble gas.", "properties": {"valence offset": {"bar": "missed, with a mean error in a change of 0.92 eV, against a bar of 0.35 and 1.76 for predicting no change", "least_change_taken_as_resolved": "0.95 eV"}, "conduction offset": {"bar": "missed, with a mean error in a change of 0.70 eV, against a bar of 0.35 and 1.42 for predicting no change", "least_change_taken_as_resolved": "0.95 eV"}}}, "warnings": ["Nothing tests how far the two crystals would react in time, or whether this interface could be grown. Other faces, endings or oxygen contents can give very different values."], "caution": "Some of these results are doubtful; see the notes after them.", "substrate": {"formula": "Y3TaO7", "space_group": "C222_1", "lattice_lengths_A": [7.451, 10.467, 7.424], "face": "(110)", "cells_in_the_ending": 1, "outer_planes_before_relaxing": "O₃, Y₂ at 0.9 Å, Y₂ at 1.2 Å, O₃ at 1.9 Å (the cut goes through a plane of O₄, and leaves it partly filled, with O₃)", "on_the_relaxed_bare_face": "each element's outermost atom lies at a depth of 0.0 Å for O, 0.7 Å for Y and 4.0 Å for Ta", "hse06_gap_eV": 5.07, "r2scan_rvv10_gap_without_spin_orbit_coupling_eV": 4.06, "spin_orbit_coupling_included": true, "bare_ionisation_energy_eV": 7.09, "bare_electron_affinity_eV": 2.03}, "film": {"formula": "BaAgP", "space_group": "P6_3/mmc", "lattice_lengths_A": [4.484, 4.484, 8.865], "face": "(0001)", "cells_in_the_ending": 2, "outer_planes_before_relaxing": "Ba, Ag₂P₂ at 2.2 Å", "on_the_relaxed_bare_face": "each element's outermost atom lies at a depth of 0.0 Å for Ba, 1.7 Å for P and 1.7 Å for Ag", "note": "The lattice lengths are the unstrained crystal's, and the bare levels the strained film's.", "hse06_gap_eV": 0.73, "r2scan_rvv10_gap_without_spin_orbit_coupling_eV": 0.39, "spin_orbit_coupling_included": true, "bare_ionisation_energy_eV": 2.3, "bare_electron_affinity_eV": 1.56}, "fit": "6 cells of BaAgP(0001) on 2 of Y₃TaO₇(110), with [1-100] along [001], in 95.4 Å² and 222 atoms; the film is strained by −4.4% and −4.5% in the plane and +4.1% along its normal", "values": {"valence_offset_eV": 4.28, "conduction_offset_eV": -0.05, "work_of_separation_J_per_m2": 0.64, "shortest_distance_across_A": 2.57, "interface_dipole_eV": -0.51, "alignment": "between types I and II, as the two conduction edges are nearly level"}, "standard_errors": {"work_of_separation_J_per_m2": 0.01, "valence_offset_eV": 0.03, "conduction_offset_eV": 0.03, "interface_dipole_eV": 0.41, "shortest_distance_across_A": 0.01}, "definitions": {"valence_offset_eV": "The film's valence edge less the substrate's.", "conduction_offset_eV": "The film's conduction edge less the substrate's.", "work_of_separation_J_per_m2": "The energy to part the interface into two relaxed slabs, with the film still strained.", "shortest_distance_across_A": "The shortest distance between an atom of the substrate and one of the film.", "interface_dipole_eV": "How far joining raises the film's levels against the substrate's, from where a common vacuum level puts them.", "standard_errors": "Rough allowances for tied endings, a field in a slab, charge in r²SCAN's bands or a semimetal's gap on the k-mesh. They aren't statistical, and leave out the method's own error."}, "search": ["the learned potential PET-MAD, with D3's dispersion, relaxed 32 placings of 2 pairs of endings, and has a work of separation of 0.82 J/m² for this one", "Y₃TaO₇ ends, before relaxing and in one cell of its face, in O₃, Y₂ at 0.9 Å, Y₂ at 1.2 Å, O₃ at 1.9 Å (the cut goes through a plane of O₄, and leaves it partly filled, with O₃)", "BaAgP(0001) is made neutral by a partly filled outer plane, and ends, before relaxing and in 2 cells of its face, in Ba, Ag₂P₂ at 2.2 Å"], "other_endings": ["in the same DFT with Y₃TaO₇ ending in O, O₃ at 1.5 Å, Y₂Ta₂ at 1.9 Å, O₃ at 2.3 Å (the cut goes through a plane of O₂, and leaves it partly filled, with O), which ranks 0.01 J/m² behind: valence offset +4.22 eV, conduction offset −0.11 eV, dipole −1.33 eV and work of separation 0.62 J/m², with a bare ionisation energy of 7.84 eV for Y₃TaO₇ and Ba–O nearest across (its joined cell's furthest atom, of O, moved 1.29 Å; less sure, for next to no gap in the joined cell, states deep in a bare slab's gap, a rearranged joined cell and an unsettled relaxation)", "another pair of endings ties with the first, in this ranking or in the potential's alone, so its values could have come first"], "bonding": "shortest distance across 2.57 Å (Ba–O, the film's atom first); contacts within 1.17 times their covalent radii and 0.7 Å of both atoms' shortest: Ba–O 5.2 per nm² at 2.57–3.15 Å, Ba–Y 1.0 per nm² at 3.43 Å", "structure": {"cell_A": [[0.0, 7.424, 0.0], [-12.848, 0.0, 0.0], [0.0, 0.0, 56.0]], "symbols": "O O O O Ta Y Y Ta O O O O O O O Y Y Y Y O O O O O O O Ta Y Y Ta O O O O O O O Y Y Y Y O O O O O O O Ta Y Y Ta O O O O O O O Y Y Y Y O O O O O O O Ta Y Y Ta O O O O O O O Y Y Y Y O O O O O O O Ta Y Y Ta O O O O O O O Y Y Y Y O O O O O O O Ta Y Y Ta O O O O O O O Y Y Y Y O O O Ba Ag P Ag P Ba Ba Ag P Ag P Ba Ba Ag P Ag P Ba Ba Ag P Ag P Ba Ba Ag P Ag P Ba Ba Ag P Ag P Ba Ba Ag P Ag P Ba Ba Ag P Ag P Ba Ba Ag P Ag P Ba Ba Ag P Ag P Ba Ba Ag P Ag P Ba Ba Ag P Ag P Ba Ba Ag P Ag P Ba Ba Ag P Ag P Ba Ba Ag P Ag P Ba", "substrate_atoms": 132, "positions_from_the_learned_potential_A": [[-2.69, 2.91, 6.69], [-0.21, 7.15, 7.85], [-2.59, 5.58, 7.96], [-0.15, 4.0, 7.86], [-2.07, 3.65, 8.16], [-5.45, 1.96, 8.3], [-5.04, 5.59, 8.3], [-2.02, 7.37, 8.48], [-3.85, 0.38, 8.13], [-1.39, 1.82, 8.83], [-4.04, 3.6, 8.91], [-2.01, 7.16, 10.33], [-1.88, 3.87, 10.36], [-5.35, 1.75, 10.42], [-5.31, 5.65, 10.48], [-1.06, 1.85, 11.15], [-4.02, 3.73, 11.15], [-4.31, 7.42, 11.6], [-0.93, 5.47, 11.56], [-3.12, 1.87, 12.17], [-3.02, 5.57, 12.23], [-0.11, 0.19, 12.43], [-0.23, 3.4, 12.53], [-4.43, 7.24, 13.93], [-0.52, 5.57, 14.01], [-4.48, 4.02, 14.08], [-6.36, 3.71, 14.41], [-3.38, 1.91, 14.42], [-2.93, 5.62, 14.42], [-6.37, 0.0, 14.43], [-1.83, 0.31, 14.76], [-5.79, 1.86, 14.83], [-1.87, 3.52, 14.92], [-6.07, 7.12, 16.31], [-6.2, 3.9, 16.41], [-3.29, 1.86, 16.61], [-3.2, 5.57, 16.67], [-5.39, 1.8, 17.24], [-1.99, 3.71, 17.3], [-2.22, 0.0, 17.61], [-5.24, 5.51, 17.67], [-1.0, 1.86, 18.24], [-0.92, 5.57, 18.3], [-4.43, 0.19, 18.5], [-4.56, 3.4, 18.6], [-2.35, 7.2, 20.06], [-4.82, 5.56, 20.11], [-2.34, 3.97, 20.12], [-4.22, 3.68, 20.45], [-1.25, 1.92, 20.51], [-0.83, 5.57, 20.49], [-4.28, 0.0, 20.42], [-6.18, 0.26, 20.97], [-3.67, 1.84, 20.9], [-6.12, 3.49, 20.99], [-4.05, 7.15, 22.38], [-3.99, 3.83, 22.57], [-1.25, 2.08, 22.77], [-1.16, 5.42, 22.72], [-3.34, 1.64, 23.28], [-6.15, 3.71, 23.31], [-0.1, 7.41, 23.45], [-3.25, 5.66, 23.68], [-5.32, 1.73, 24.26], [-5.37, 5.65, 24.35], [-2.2, 0.04, 24.47], [-9.12, 2.91, 6.69], [-6.64, 7.15, 7.85], [-9.01, 5.58, 7.96], [-6.57, 4.0, 7.86], [-8.49, 3.65, 8.16], [-11.88, 1.96, 8.3], [-11.46, 5.59, 8.3], [-8.44, 7.37, 8.48], [-10.27, 0.38, 8.13], [-7.81, 1.82, 8.83], [-10.46, 3.6, 8.91], [-8.43, 7.16, 10.33], [-8.3, 3.87, 10.36], [-11.77, 1.75, 10.42], [-11.73, 5.65, 10.48], [-7.48, 1.85, 11.15], [-10.44, 3.73, 11.15], [-10.74, 7.42, 11.6], [-7.36, 5.47, 11.56], [-9.54, 1.87, 12.17], [-9.45, 5.57, 12.23], [-6.53, 0.19, 12.43], [-6.66, 3.4, 12.53], [-10.86, 7.24, 13.93], [-6.94, 5.57, 14.01], [-10.91, 4.02, 14.08], [-12.79, 3.71, 14.41], [-9.8, 1.91, 14.42], [-9.35, 5.62, 14.42], [-12.79, 0.0, 14.43], [-8.25, 0.31, 14.76], [-12.22, 1.86, 14.83], [-8.3, 3.52, 14.92], [-12.5, 7.12, 16.31], [-12.62, 3.9, 16.41], [-9.71, 1.86, 16.61], [-9.63, 5.57, 16.67], [-11.81, 1.8, 17.24], [-8.41, 3.71, 17.3], [-8.64, 0.0, 17.61], [-11.66, 5.51, 17.67], [-7.43, 1.86, 18.24], [-7.34, 5.57, 18.3], [-10.85, 0.19, 18.5], [-10.98, 3.4, 18.6], [-8.77, 7.21, 20.03], [-11.25, 5.56, 20.11], [-8.77, 3.97, 20.1], [-10.64, 3.69, 20.45], [-7.69, 1.92, 20.48], [-7.27, 5.56, 20.47], [-10.7, 0.0, 20.43], [-12.6, 0.26, 21.01], [-10.11, 1.84, 20.89], [-12.54, 3.48, 21.01], [-10.38, 7.14, 22.36], [-10.4, 3.84, 22.58], [-7.66, 2.06, 22.73], [-7.6, 5.44, 22.69], [-9.72, 1.64, 23.27], [-12.56, 3.72, 23.33], [-6.5, 7.39, 23.36], [-9.63, 5.68, 23.7], [-11.68, 1.73, 24.29], [-11.74, 5.7, 24.39], [-8.61, 0.08, 24.56], [-4.38, 4.27, 49.31], [-6.52, 3.11, 47.28], [-6.52, 5.67, 47.56], [-4.38, 7.02, 47.58], [-4.38, 1.97, 47.05], [-4.39, 4.48, 45.05], [-6.53, 0.66, 45.05], [-6.52, 5.66, 42.75], [-6.52, 3.19, 42.75], [-4.38, 1.95, 42.75], [-4.38, 6.9, 42.75], [-4.38, 4.43, 40.44], [-6.52, 0.71, 40.44], [-6.52, 3.19, 38.13], [-6.52, 5.66, 38.13], [-4.38, 6.9, 38.13], [-4.38, 1.95, 38.13], [-4.38, 4.43, 35.83], [-6.52, 0.71, 35.83], [-6.52, 5.66, 33.52], [-6.52, 3.19, 33.52], [-4.38, 1.95, 33.52], [-4.38, 6.9, 33.52], [-4.39, 4.37, 31.18], [-6.54, 0.76, 31.16], [-6.54, 3.28, 28.72], [-6.54, 5.68, 29.16], [-4.4, 6.81, 28.97], [-4.4, 1.94, 28.88], [-6.52, 0.61, 26.79], [-8.67, 4.27, 49.31], [-10.81, 3.11, 47.28], [-10.81, 5.67, 47.56], [-8.66, 7.02, 47.58], [-8.67, 1.97, 47.05], [-8.67, 4.48, 45.05], [-10.81, 0.66, 45.05], [-10.81, 5.66, 42.75], [-10.81, 3.19, 42.75], [-8.67, 1.95, 42.75], [-8.67, 6.9, 42.75], [-8.67, 4.43, 40.44], [-10.81, 0.71, 40.44], [-10.81, 3.19, 38.13], [-10.81, 5.66, 38.13], [-8.67, 6.9, 38.13], [-8.67, 1.95, 38.13], [-8.67, 4.43, 35.83], [-10.81, 0.71, 35.83], [-10.81, 5.66, 33.52], [-10.81, 3.19, 33.52], [-8.67, 1.95, 33.52], [-8.67, 6.9, 33.52], [-8.66, 4.36, 31.16], [-10.8, 0.76, 31.16], [-10.79, 3.26, 28.71], [-10.8, 5.66, 29.18], [-8.67, 6.81, 28.93], [-8.67, 1.91, 28.77], [-10.82, 0.55, 26.74], [-0.1, 4.27, 49.31], [-2.24, 3.11, 47.28], [-2.24, 5.67, 47.56], [-0.1, 7.02, 47.58], [-0.1, 1.97, 47.05], [-0.1, 4.48, 45.05], [-2.24, 0.66, 45.05], [-2.24, 5.66, 42.75], [-2.24, 3.19, 42.75], [-0.1, 1.95, 42.75], [-0.1, 6.9, 42.75], [-0.1, 4.43, 40.44], [-2.24, 0.71, 40.44], [-2.24, 3.19, 38.13], [-2.24, 5.66, 38.13], [-0.1, 6.9, 38.13], [-0.1, 1.95, 38.13], [-0.1, 4.43, 35.83], [-2.24, 0.71, 35.83], [-2.24, 5.66, 33.52], [-2.24, 3.19, 33.52], [-0.1, 1.95, 33.52], [-0.1, 6.9, 33.52], [-0.09, 4.36, 31.18], [-2.24, 0.76, 31.19], [-2.23, 3.3, 28.76], [-2.24, 5.69, 29.2], [-0.07, 6.81, 28.97], [-0.08, 1.93, 28.86], [-2.24, 0.6, 27.0]], "relaxed_positions_A": [[-2.69, 2.91, 6.69], [-0.21, 7.15, 7.85], [-2.59, 5.58, 7.96], [-0.15, 4.0, 7.86], [-2.07, 3.65, 8.16], [-5.45, 1.96, 8.3], [-5.04, 5.59, 8.3], [-2.02, 7.37, 8.48], [-3.85, 0.38, 8.13], [-1.39, 1.82, 8.83], [-4.04, 3.6, 8.91], [-2.01, 7.16, 10.33], [-1.88, 3.87, 10.36], [-5.35, 1.75, 10.42], [-5.31, 5.65, 10.48], [-1.06, 1.85, 11.15], [-4.02, 3.73, 11.15], [-4.31, 7.42, 11.6], [-0.93, 5.47, 11.56], [-3.12, 1.87, 12.17], [-3.02, 5.57, 12.23], [-0.11, 0.19, 12.43], [-0.23, 3.4, 12.53], [-4.43, 7.24, 13.93], [-0.52, 5.57, 14.01], [-4.48, 4.02, 14.08], [-6.36, 3.71, 14.41], [-3.38, 1.91, 14.42], [-2.93, 5.62, 14.42], [-6.37, 0.0, 14.43], [-1.83, 0.31, 14.76], [-5.79, 1.86, 14.83], [-1.87, 3.52, 14.92], [-6.07, 7.12, 16.31], [-6.2, 3.9, 16.41], [-3.29, 1.86, 16.61], [-3.2, 5.57, 16.67], [-5.39, 1.8, 17.24], [-1.99, 3.71, 17.3], [-2.22, 0.0, 17.61], [-5.24, 5.51, 17.67], [-1.0, 1.86, 18.24], [-0.92, 5.57, 18.3], [-4.43, 0.19, 18.5], [-4.56, 3.4, 18.6], [-2.33, 7.22, 20.01], [-4.81, 5.55, 20.1], [-2.35, 3.95, 20.07], [-4.22, 3.69, 20.49], [-1.27, 1.91, 20.51], [-0.84, 5.55, 20.5], [-4.26, -0.02, 20.48], [-6.17, 0.25, 20.94], [-3.69, 1.84, 20.91], [-6.14, 3.48, 20.96], [-3.98, 7.12, 22.37], [-4.01, 3.9, 22.51], [-1.25, 2.01, 22.7], [-1.17, 5.44, 22.68], [-3.3, 1.68, 23.36], [-6.18, 3.72, 23.33], [-0.14, 7.41, 23.44], [-3.23, 5.61, 23.79], [-5.35, 1.72, 24.19], [-5.38, 5.68, 24.3], [-2.17, 0.04, 24.47], [-9.12, 2.91, 6.69], [-6.64, 7.15, 7.85], [-9.01, 5.58, 7.96], [-6.57, 4.0, 7.86], [-8.49, 3.65, 8.16], [-11.88, 1.96, 8.3], [-11.46, 5.59, 8.3], [-8.44, 7.37, 8.48], [-10.27, 0.38, 8.13], [-7.81, 1.82, 8.83], [-10.46, 3.6, 8.91], [-8.43, 7.16, 10.33], [-8.3, 3.87, 10.36], [-11.77, 1.75, 10.42], [-11.73, 5.65, 10.48], [-7.48, 1.85, 11.15], [-10.44, 3.73, 11.15], [-10.74, 7.42, 11.6], [-7.36, 5.47, 11.56], [-9.54, 1.87, 12.17], [-9.45, 5.57, 12.23], [-6.53, 0.19, 12.43], [-6.66, 3.4, 12.53], [-10.86, 7.24, 13.93], [-6.94, 5.57, 14.01], [-10.91, 4.02, 14.08], [-12.79, 3.71, 14.41], [-9.8, 1.91, 14.42], [-9.35, 5.62, 14.42], [-12.79, 0.0, 14.43], [-8.25, 0.31, 14.76], [-12.22, 1.86, 14.83], [-8.3, 3.52, 14.92], [-12.5, 7.12, 16.31], [-12.62, 3.9, 16.41], [-9.71, 1.86, 16.61], [-9.63, 5.57, 16.67], [-11.81, 1.8, 17.24], [-8.41, 3.71, 17.3], [-8.64, 0.0, 17.61], [-11.66, 5.51, 17.67], [-7.43, 1.86, 18.24], [-7.34, 5.57, 18.3], [-10.85, 0.19, 18.5], [-10.98, 3.4, 18.6], [-8.75, 7.23, 19.98], [-11.25, 5.56, 20.1], [-8.78, 3.95, 20.05], [-10.65, 3.69, 20.5], [-7.7, 1.91, 20.48], [-7.27, 5.55, 20.48], [-10.68, -0.01, 20.47], [-12.58, 0.25, 20.99], [-10.13, 1.84, 20.9], [-12.56, 3.49, 20.99], [-10.27, 7.11, 22.33], [-10.42, 3.89, 22.52], [-7.67, 2.0, 22.67], [-7.61, 5.45, 22.66], [-9.68, 1.65, 23.33], [-12.61, 3.72, 23.37], [-6.5, 7.39, 23.32], [-9.6, 5.64, 23.79], [-11.71, 1.72, 24.21], [-11.73, 5.73, 24.34], [-8.59, 0.07, 24.58], [-4.41, 4.34, 49.3], [-6.55, 3.18, 47.27], [-6.55, 5.74, 47.55], [-4.41, 7.09, 47.57], [-4.41, 2.04, 47.04], [-4.41, 4.55, 45.04], [-6.55, 0.73, 45.04], [-6.55, 5.73, 42.74], [-6.55, 3.26, 42.74], [-4.41, 2.02, 42.74], [-4.41, 6.97, 42.74], [-4.41, 4.5, 40.43], [-6.55, 0.78, 40.43], [-6.55, 3.26, 38.12], [-6.55, 5.73, 38.12], [-4.41, 6.97, 38.12], [-4.41, 2.02, 38.12], [-4.41, 4.5, 35.82], [-6.55, 0.78, 35.82], [-6.55, 5.73, 33.51], [-6.55, 3.26, 33.51], [-4.41, 2.02, 33.51], [-4.41, 6.97, 33.51], [-4.42, 4.44, 31.17], [-6.56, 0.84, 31.17], [-6.57, 3.35, 28.63], [-6.56, 5.74, 29.15], [-4.44, 6.92, 28.94], [-4.43, 2.02, 28.85], [-6.56, 0.65, 26.68], [-8.69, 4.34, 49.3], [-10.83, 3.18, 47.27], [-10.83, 5.74, 47.55], [-8.69, 7.09, 47.57], [-8.69, 2.04, 47.04], [-8.69, 4.55, 45.04], [-10.83, 0.73, 45.04], [-10.83, 5.73, 42.74], [-10.83, 3.26, 42.74], [-8.69, 2.02, 42.74], [-8.69, 6.97, 42.74], [-8.69, 4.5, 40.43], [-10.83, 0.78, 40.43], [-10.83, 3.26, 38.12], [-10.83, 5.73, 38.12], [-8.69, 6.97, 38.12], [-8.69, 2.02, 38.12], [-8.69, 4.5, 35.82], [-10.83, 0.78, 35.82], [-10.83, 5.73, 33.51], [-10.83, 3.26, 33.51], [-8.69, 2.02, 33.51], [-8.69, 6.97, 33.51], [-8.69, 4.43, 31.15], [-10.82, 0.84, 31.16], [-10.82, 3.34, 28.61], [-10.82, 5.72, 29.15], [-8.7, 6.9, 28.88], [-8.7, 1.99, 28.67], [-10.87, 0.58, 26.68], [-0.13, 4.34, 49.3], [-2.27, 3.18, 47.27], [-2.27, 5.74, 47.55], [-0.12, 7.09, 47.57], [-0.13, 2.04, 47.04], [-0.13, 4.55, 45.04], [-2.27, 0.73, 45.04], [-2.27, 5.73, 42.74], [-2.27, 3.26, 42.74], [-0.13, 2.02, 42.74], [-0.13, 6.97, 42.74], [-0.13, 4.5, 40.43], [-2.27, 0.78, 40.43], [-2.27, 3.26, 38.12], [-2.27, 5.73, 38.12], [-0.13, 6.97, 38.12], [-0.13, 2.02, 38.12], [-0.13, 4.5, 35.82], [-2.27, 0.78, 35.82], [-2.27, 5.73, 33.51], [-2.27, 3.26, 33.51], [-0.13, 2.02, 33.51], [-0.13, 6.97, 33.51], [-0.12, 4.43, 31.17], [-2.27, 0.85, 31.2], [-2.27, 3.39, 28.7], [-2.27, 5.77, 29.19], [-0.1, 6.91, 28.96], [-0.1, 2.02, 28.83], [-2.26, 0.71, 26.94]], "largest_force_eV_per_A": 0.043}, "notes_on_the_results": {"warnings": ["Y₃TaO₇'s bare levels, and so the dipole, are those of its partly filled plane, and may be far from a real surface's. So may the line-up, where the crystals hardly bond.", "Alone, the slab of BaAgP has states deep in its gap, as a face that isn't fully reconstructed does. Its bare levels, the dipole and the work may therefore be far from a real surface's, and so may the line-up where the crystals hardly bond.", "The joined cell has next to no gap in r²SCAN, so the offsets depend on how the states there are filled."]}, "run_times": ["structure search with the learned potential PET-MAD and D3 (222 atoms): 602 s on 16 vCPUs (AMD EPYC).", "r²SCAN+rVV10 potentials and edges of a bulk crystal in our DFT code, 2 runs (6 to 22 atoms): 8 to 15 s each on 16 vCPUs (AMD EPYC).", "HSE06 band edges of a bulk crystal in our DFT code (22 atoms): 13 s on 60 vCPUs (AMD EPYC).", "HSE06 band edges of a bulk crystal in our DFT code (6 atoms): 8 s on 16 vCPUs (AMD EPYC).", "r²SCAN+rVV10 relaxation of a slab in our DFT code, 7 runs (90 to 222 atoms): 596 to 15,457 s each on 16 vCPUs (Intel Xeon).", "r²SCAN+rVV10 single point of a slab in our DFT code, 2 runs (222 atoms): 2,497 to 6,812 s each on 60 vCPUs (Intel Xeon).", "r²SCAN+rVV10 relaxation of a slab in our DFT code, 2 runs (132 atoms): 177 to 273 s each on 16 vCPUs (Intel Xeon).", "r²SCAN+rVV10 single point of a slab in our DFT code, 2 runs (132 atoms): 129 to 130 s each on 16 vCPUs (Intel Xeon).", "r²SCAN+rVV10 single point of a slab in our DFT code (90 atoms): 406 s on 16 vCPUs (Intel Xeon)."]}